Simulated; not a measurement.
{"formula": "BeS", "space_group": "P6_3mc", "property": "effective masses", "method": {"name": "r²SCAN without spin–orbit coupling or phonons, as the bare bands' conductivity masses, averaged over each edge's carriers at 300 K", "program": "The DFT code and BoltzTraP2 26.3.1", "known_error": "In our tests against HSE06 with spin–orbit coupling, r²SCAN's mean masses were 8% off for the electrons of 12 semiconductors and 13% off for the holes of nine, which were mostly too light."}, "notes": ["A carrier's mass is the harmonic mean over directions.", "The distance to the next band is the least at one k-point, among the states within 0.1 eV of the edge.", "The remaining notes are on the crystal's structure and ground state.", "The gap in r²SCAN is typically 20 to 30% too narrow, by our tests."], "values": {"electron_mass_mₑ": 0.51, "electron_masses_by_direction_mₑ": {"in the ab plane": 0.41, "along c": 0.96}, "electron_density_of_states_mass_mₑ": 1.1, "effective_density_of_conduction_states_at_300_K_per_cm3": 3e+19, "conduction_bottom_at": "M", "distance_to_the_next_conduction_band_eV": 0.0, "hole_mass_mₑ": 1.1, "hole_masses_by_direction_mₑ": {"in the ab plane": 1.0, "along c": 1.4}, "hole_density_of_states_mass_mₑ": 1.9, "effective_density_of_valence_states_at_300_K_per_cm3": 6.5e+19, "valence_top_at": "Γ", "distance_to_the_next_valence_band_eV": 0.0}, "structure": {"cell": {"a": 3.442, "c": 39.384}, "sites": [["Be", "2a", 0, 0, 0], ["Be", "2a", 0, 0, 0.2141], ["Be", "2b", "1/3", "2/3", 0.0714], ["Be", "2b", "1/3", "2/3", 0.2855], ["Be", "2b", "1/3", "2/3", 0.4286], ["Be", "2b", "1/3", "2/3", 0.6427], ["Be", "2b", "1/3", "2/3", 0.857], ["S", "2a", 0, 0, 0.0535], ["S", "2a", 0, 0, 0.2676], ["S", "2b", "1/3", "2/3", 0.1249], ["S", "2b", "1/3", "2/3", 0.339], ["S", "2b", "1/3", "2/3", 0.4822], ["S", "2b", "1/3", "2/3", 0.6963], ["S", "2b", "1/3", "2/3", 0.9107]], "relaxed_in": "r²SCAN", "starting_structure": "a guess, made by putting other elements into another crystal's structure, and relaxing or resizing it with learned potentials"}, "ground_state": {"method": "r²SCAN", "program": "dft", "energy_above_hull_meV_per_atom": 0, "magnetic_order": "none"}, "notes_on_the_results": {"notes": ["Two bands meet at the valence top."]}, "run_times": {"this_property": ["r²SCAN single point with band energies, 6 runs (28 atoms, 49 k-points): from 9 s (bands at 38 k-points) to 68 s (bands at 320 k-points) on 16 vCPUs (AMD EPYC), summing to 3.0 min.", "BoltzTraP2, band interpolation and Boltzmann transport (28 atoms, 21 bands, 194 irreducible k-points): 2.1 min on 4 vCPUs (AMD EPYC).", "Together these used 56 vCPU-minutes."]}}